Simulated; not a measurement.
{"reaction": "AlF3 + Al(CH3)3 → Al(CH3)F2 + Al(CH3)2F", "what": "Exchange of ligands in the gas: F on Al changes places with CH3 on the Al of Al(CH3)3.", "about": "One reaction of two uncharged molecules in the gas. The first is a precursor for atomic layer or chemical vapour deposition, a fragment of one or the product of its earlier exchanges, and the other a co-reactant, etchant, by-product or radical that it may meet. Such reactions run where doses overlap, and are only analogues of those on a surface. The reaction was listed by rule, so the same pair may react faster in another way, and its molecules may never have been made. Each is taken as a monomer, though some, such as BH3 and many of Al's, dimerise. Formulas show which atoms are joined, and no multiple bonds.", "method": {"program": "PySCF 2.15.1, in Gaussian basis sets with density fitting. Elements beyond Kr have scalar-relativistic core potentials, and lighter ones no relativity.", "search": "The learned potential OrbMol-v2 searched each molecule's shapes, conformers and spins. It sought the path from random guesses with the bonds half made, and by drawing the free molecules together, and followed each saddle down on both sides. Isomers of one complex are taken to interconvert freely.", "structures": "The lowest few forms of each molecule and the lowest path's saddles were relaxed in ωB97X-D3(BJ), in def2-TZVP with def2-SVP on C and H. So were that path's intermediates, and the reactants' complex and the deepest one where the potential binds them by over 34 kJ/mol, in one whole spin. That functional also gave the harmonic vibrations (by finite differences), the dipoles, the Mayer bond orders and the Hirshfeld charges, whose free atoms are spherical, spin-restricted Hartree–Fock ones.", "energies": "Single points on those structures in def2-TZVPD, with no counterpoise correction. ωB97M-V is the main method, and each molecule has the spin that is lowest in it. Open shells are unrestricted, and so is a singlet saddle, pair's complex or molecule with a partly filled d shell, where ωB97X-D3(BJ) finds that lower. Those states were tested for stability only in that functional, from which the others start. The d⁰ molecules of Cr, Ru and Os were tested too, unless a doubt says otherwise, but are taken as open shells only where all four functionals prefer that by 8 kJ/mol or more, since exact exchange favours it. Other singlet molecules are restricted and untested. r²SCAN has no exact exchange, and usually puts barriers too low. Spin–orbit coupling is left out, but for the levels of free O, OH and halogen atoms, which are from separate first-order PBE0 runs in our DFT code.", "CCSD(T)": "On restricted Hartree–Fock orbitals with a frozen core, in def2-TZVPP, plus MP2's change on going to def2-QZVPP. It isn't extrapolated to a complete basis. Transition metals' outer s and p shells, and the d shells of Ga to Br and In to I, are correlated in these valence bases with no counterpoise correction, which overbinds their saddles and complexes (by up to 26 kJ/mol, or 39%, in a few tests in MP2).", "thermal_terms": "Ideal gases at 1 bar, of rigid rotors with unscaled harmonic vibrations, each in one conformer. The entropy of modes under about 100 cm⁻¹ is damped by Grimme's formula. All the methods share these terms.", "rates": "Transition-state theory from the free reactants over each saddle, with Eckart's tunnelling. That is in series with their meeting, as hard spheres 5 Å across, and with the products' parting, by detailed balance with such a meeting (or for a single product, with its falling apart at kT/h). They're forward rates, in the limit of high pressure, with any complex in a steady state. An error of 10 kJ/mol changes one eightfold at 300 °C. The shared entropies' error can be tenfold too, and isn't in the spread."}, "known_errors": ["Against measurements on small molecules, ωB97M-V missed three of our five marks. Its reaction enthalpies are off by 7 kJ/mol on average (8%) in 27 cases with no transition metal, which passed, and by 20 (24%) in 14 with one, which missed. Its 16 rates of abstraction are off threefold on average, which passed. Its 12 other rates are off twentyfold, and their changes between like cases by 106%, which missed. The worst are its only two of transition metals: Ti(NMe2)4 with NH3 is ten million times too slow, for no known reason, and Fe(CO)4 with H2, which changes spin, 20,000 times too fast. Its 20 activation energies are off by 7 kJ/mol (42%), which missed. In that order CCSD(T), which lacks that Ti case, is off by 6%, 16%, elevenfold, eightfold and 21%. Four more cases have no calculated rate. Nearly all the rates are of silanes and germanes, and none is of Mo, W, Ru, Rh or Ir, nor of an exchange between centres, a silylation, an addition to an oxo or a transfer of O.", "In 47 random cases with a rate, most of them small, a separate search from other random starts gave one over ten times higher in 1 (2%), by 300,000 times, and over ten times lower in 2.", "DFT refines only the potential's lowest saddle for a stage, unless that fails. "], "molecules": {"AlF3": {"spin": "singlet", "reacting_bonds": ["Al–F 1.64 Å, order 1.15"], "charges_e": ["Al +0.86"], "dipole_D": 0.0, "symmetry_number": 6}, "Al(CH3)3": {"spin": "singlet", "reacting_bonds": ["Al–C 1.96 Å, order 1.05"], "dipole_D": 0.01, "symmetry_number": 6}, "Al(CH3)F2": {"spin": "singlet", "reacting_bonds": ["Al–C 1.92 Å, order 1.13"], "charges_e": ["Al +0.73"], "dipole_D": 2.3, "symmetry_number": 2}, "Al(CH3)2F": {"spin": "singlet", "reacting_bonds": ["Al–F 1.67 Å, order 1.06"], "charges_e": ["Al +0.65"], "dipole_D": 1.97, "symmetry_number": 2}}, "reaction_enthalpy_at_298_K_kJ_mol": {"ωB97M-V": -40.4, "PW6B95-D3(BJ)": -40.8, "PBE0-D3(BJ)": -39.4, "r²SCAN-D4": -38.3, "CCSD(T)": -34.2, "range": "6.6 kJ/mol, 17% of their mean size", "signs": "agree"}, "of_which_zero_point_kJ_mol": 1.5, "reaction_entropy_at_298_K_J_mol_K": 19.6, "ωB97M-V_reaction_free_energy_at_1_bar_kJ_mol": {"100 °C": -47.7, "200 °C": -49.7, "300 °C": -51.6, "400 °C": -53.6}, "paths": [{"whole_spin": "singlet", "tries": 64, "path": "The lowest found. A lower one may exist.", "stages": [{"no_barrier": "On the potential the free reactants can fall together into an intermediate with both the old and the new bonds with no barrier. ωB97X-D3(BJ) single points at 27 places on that approach, from +2 to -188 kJ/mol over those molecules in their lowest spins, show none over 4 kJ/mol, though one between two of them wouldn't show, and that functional and basis tend to bind more than ωB97M-V does."}, {"no_barrier": "On the potential the free products can fall together into an intermediate with both the old and the new bonds with no barrier. ωB97X-D3(BJ) single points at 23 places on that approach, from +2 to -146 kJ/mol over those molecules in their lowest spins, show none over 4 kJ/mol, though one between two of them wouldn't show, and that functional and basis tend to bind more than ωB97M-V does."}], "lowest_complexes_found": [{"what": "the products' complex", "enthalpy_over_the_free_reactants_at_298_K_kJ_mol": {"ωB97M-V": -228.8, "PW6B95-D3(BJ)": -229.8, "PBE0-D3(BJ)": -225.0, "r²SCAN-D4": -233.6, "range": "8.6 kJ/mol, 4% of their mean size", "signs": "agree"}, "entropy_at_298_K_J_mol_K": -165.0, "parting": ["Al–F 1.81 Å, order 0.61", "Al–C 4.15 Å, order 0.00"], "forming": ["Al–C 1.92 Å, order 1.15", "Al–F 1.85 Å, order 0.54"], "other_bonds_between_the_two": ["F–Al 1.85 Å, order 0.53"], "charge_on_the_first_reactants_atoms_e": -0.06}, {"what": "an intermediate with both the old and the new bonds", "enthalpy_over_the_free_reactants_at_298_K_kJ_mol": {"ωB97M-V": -163.2, "PW6B95-D3(BJ)": -166.0, "PBE0-D3(BJ)": -165.8, "r²SCAN-D4": -172.5, "range": "9.3 kJ/mol, 6% of their mean size", "signs": "agree"}, "entropy_at_298_K_J_mol_K": -166.3, "parting": ["Al–F 1.78 Å, order 0.64", "Al–C 2.19 Å, order 0.52"], "forming": ["Al–C 2.04 Å, order 0.73", "Al–F 1.84 Å, order 0.53"], "other_bonds_between_the_two": ["Al–Al 2.67 Å, order 0.12"], "charge_on_the_first_reactants_atoms_e": -0.18}, {"what": "the reactants' complex", "enthalpy_over_the_free_reactants_at_298_K_kJ_mol": {"ωB97M-V": -65.1, "PW6B95-D3(BJ)": -67.5, "PBE0-D3(BJ)": -68.8, "r²SCAN-D4": -70.7, "range": "5.6 kJ/mol, 8% of their mean size", "signs": "agree"}, "entropy_at_298_K_J_mol_K": -137.2, "parting": ["Al–F 1.66 Å, order 1.08", "Al–C 1.99 Å, order 0.90"], "forming": ["Al–C 2.23 Å, order 0.46", "Al–F 4.80 Å, order 0.00"], "charge_on_the_first_reactants_atoms_e": -0.34}]}], "rates": {"no_saddle": "The methods enter only by the reaction's free energy, so their agreement says nothing of the rate's error.", "°C": [100, 200, 300, 400], "log10_rate_constant_cm3_per_molecule_and_s": {"hard spheres": [-9.5, -9.4, -9.4, -9.3]}, "ωB97M-V_log10_chance_per_collision": [0.0, 0.0, 0.0, 0.0], "ωB97M-V_limited_at_300_°C_by": "the reactants' meeting, so this is only a ceiling, and the need to line up can make the real rate far lower"}, "doubts": ["Some of these results are doubtful; see the notes after them."], "notes_on_the_results": {"doubts": ["At 100 °C and 1 bar a complex's free energy in ωB97M-V is 119 kJ/mol under both the free reactants' and the products'. So once collisions have cooled it the pair can be held there, and the products may come far more slowly than this rate, which counts only free reactants."]}, "run_times": ["search over shapes, conformers and spins, with the learned potential OrbMol-v2, 4 runs (4 to 13 atoms): 13 to 26 s each on 4 vCPUs (AMD EPYC).", "ωB97X-D3(BJ) relaxations and vibrations, and single points in four functionals, in PySCF, 4 runs (4 to 13 atoms): 55 to 320 s each on 4 vCPUs (AMD EPYC).", "search for a reaction's path, with the learned potential OrbMol-v2 (17 atoms): 315 s on 16 vCPUs (AMD EPYC).", "ωB97X-D3(BJ) single points along a path, in PySCF, 2 runs (17 atoms): 309 to 468 s each on 8 vCPUs (AMD EPYC).", "ωB97X-D3(BJ) relaxation of a complex, its vibrations, and single points in four functionals, in PySCF, 3 runs (17 atoms): 943 to 961 s each on 8 vCPUs (AMD EPYC).", "CCSD(T) in a triple-zeta basis, and MP2 in that and a quadruple-zeta one, in PySCF, 2 runs (4 to 7 atoms): 43 to 162 s each on 4 vCPUs (AMD EPYC).", "CCSD(T) in a triple-zeta basis, and MP2 in that and a quadruple-zeta one, in PySCF, 2 runs (10 to 13 atoms): 176 to 398 s each on 8 vCPUs (AMD EPYC)."]}